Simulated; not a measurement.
{"formula": "ZrNi15In4", "space_group": "P4/mmm", "property": "plasma frequency and Fermi velocity", "method": {"name": "r²SCAN", "program": "The DFT code and BoltzTraP2 26.3.1", "known_error": "In our tests on 28 metals, its plasma frequencies missed the measured ones by 13% in the median and were mostly too high, most of all in the magnets Fe and FeSn, at 1.7 and 2.6 times the measured."}, "notes": ["BoltzTraP2 interpolated the bands from 1368 irreducible k-points. The sums over the Fermi surface are at 300 K, without spin–orbit coupling. The plasma frequency is Drude's, unscreened. All electrons are taken to have one mean free path λ, which isn't calculated. Correlations that make electrons heavier are left out.", "These are the figures of the magnetic order that is given, and can change much with that order."], "caution": "The crystal's structure or ground state is in some doubt; see the notes after the results.", "values": {"plasma_frequency_eV": 2.94, "rms_fermi_velocity_1e5_m_per_s": 2.47, "resistivity_times_mean_free_path_1e-16_ohm_m2": 18.0, "lowest_plasma_frequency_eV": 2.04, "highest_plasma_frequency_eV": 3.29, "resistivity_times_mean_free_path_along_best_axis_1e-16_ohm_m2": 14.3, "resistivity_times_mean_free_path_along_worst_axis_1e-16_ohm_m2": 37.4, "spin_polarisation_of_current_percent": 14}, "structure": {"cell": {"a": 3.706, "c": 18.45}, "sites": [["Zr", "1a", 0, 0, 0], ["Ni", "1c", 0.5, 0.5, 0], ["Ni", "2e", 0, 0.5, 0.5], ["Ni", "2h", 0.5, 0.5, 0.2004], ["Ni", "2h", 0.5, 0.5, 0.3996], ["Ni", "4i", 0, 0.5, 0.1002], ["Ni", "4i", 0, 0.5, 0.3], ["In", "2g", 0, 0, 0.2004], ["In", "2g", 0, 0, 0.4]], "relaxed_in": "r²SCAN", "starting_structure": "a guess, made by putting other elements into a known structure and scaling its cell"}, "ground_state": {"method": "r²SCAN", "program": "dft", "energy_above_hull_meV_per_atom": 60, "magnetic_order": "ferromagnetic", "kind_of_order_is_decided_in_this_method": false}, "notes_on_the_results": {"notes": ["The plasma frequency is 3.29 eV in the ab plane and 2.04 along c, with a root mean square of 2.94.", "The resistivity times λ is 14.3 × 10⁻¹⁶ Ω m² in the ab plane and 37.4 along c, with a harmonic mean of 18.0.", "The mean plasma frequency is 2.22 eV for the majority spin and 1.92 eV for the minority spin, which add in squares. In these sums the two spins have 0.11 and 0.58 states per eV and atom, with root-mean-square velocities of 4.69 and 1.76 × 10⁵ m/s. With one relaxation time, the current's spin polarisation is 14%, in favour of the majority spin.", "The remaining notes are on the crystal's structure and ground state.", "The magnetic order is undecided, since the lowest states are too close to rank with confidence. DFT often gives a metal weak moments that the real one lacks, so this one's may not be real."]}, "run_times": {"this_property": ["r²SCAN single point with band energies, 20 runs (20 atoms, 900 k-points, spin-polarised): from 50 s (bands at 182 k-points) to 3.7 min (bands at 160 k-points) on 16 vCPUs, summing to 45 min.", "BoltzTraP2, band interpolation and Boltzmann transport, 5 runs (20 atoms, 36 bands): from 10 s (102 irreducible k-points) to 39 s (1,368 irreducible k-points) on 4 vCPUs (AMD EPYC), summing to 95 s.", "Together these used 12 vCPU-hours."]}}